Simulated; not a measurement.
{"formula": "Ti4Ir7Sn6", "space_group": "Im-3m", "property": "Bader charges", "method": {"name": "r²SCAN, with Bader's analysis of the density", "program": "our DFT code", "known_error": "In our tests on over 100 crystals, our DFT code's and VASP's mean charges of an element differed by 0.01 e in the median, and by about 0.3 e at most, in perchlorates, where our DFT code's match a calculation with all the electrons."}, "notes": ["Sites are numbered by element in the order of the structure's list, and are given only where an element's atoms differ by 0.05 e or more.", "A Bader charge is not an oxidation state: in a salt it's usually smaller, and in an alloy it also counts how the atoms share the space.", "Our own script averages the atoms' charges, and gives any maximum of the density on a bond between two like atoms of a non-metal or metalloid to those atoms.", "Electrons between the atoms, as in an electride, count as an atom's unless the density has a maximum there.", "The values leave out spin–orbit coupling."], "caution": "The crystal's structure or ground state is in some doubt; see the notes after the results.", "structure": {"cell": {"a": 8.426}, "sites": [["Ti", "8c", 0.25, 0.25, 0.25], ["Ir", "2a", 0, 0, 0], ["Ir", "12d", 0.25, 0, 0.5], ["Sn", "12e", 0.3082, 0, 0]], "relaxed_in": "r²SCAN", "starting_structure": "a guess, made by putting other elements into a known structure and scaling its cell"}, "values": {"mean_charges_e": {"Ti": 1.48, "Ir": -1.22, "Sn": 0.44}, "charges_of_unlike_sites_e": {"Ir1": -1.41, "Ir2": -1.19}, "mean_basin_volumes_Å3": {"Ti": 11.3, "Ir": 21.3, "Sn": 17.5}}, "ground_state": {"method": "r²SCAN", "program": "our DFT code", "energy_above_hull_meV_per_atom": 288, "magnetic_order": "ferromagnetic"}, "notes_on_the_results": {"notes": ["The remaining notes are on the crystal's structure and ground state.", "DFT often gives a metal weak moments that the real one lacks, so this one's may not be real.", "In its magnetic order, a distortion strains the crystal by up to 0.7% and shifts atoms by up to 0.02 Å, which is averaged out in the structure that is given."]}, "run_times": {"this_property": ["Our DFT code, r²SCAN single point with Bader charges (17 atoms, 8×8×8 k-mesh, spin-polarised): 2.0 min on 16 vCPUs (Intel Xeon)."]}}